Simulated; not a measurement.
{"material": "amorphous Ge₃₁Ga₁₂Se₄₃.₃Te₁₃.₇", "family": "chalcogenide glasses", "design": {"Ge": 31, "As": 0, "Sb": 0, "Si": 0, "Ga": 12, "chalcogens": {"Se": 76, "Te": 24}}, "nominal_atomic_percent": {"Ge": 31, "Ga": 12, "Se": 43.32, "Te": 13.68}, "method": "One small cell of this glass, which a learned potential quenched from the melt. r²SCAN-D3 in the DFT code relaxed the atoms without spin, in a cell whose volume the potential had set, and HSE06 was run on the result. A gap lies between a cell's highest filled and lowest empty levels at Γ. The gap without tail states leaves about four orbitals per hundred atoms out of each band. The formation energy is from the elements' crystals, with no correction. The quench is many orders of magnitude faster than any real melt's, and the glass has no hydrogen or pores, so a deposited film may be denser or lighter. This composition may crystallise or unmix when it is really melted. In tests r²SCAN-D3 lowered the potential's resting cells by 20 to 75 meV/atom, so the potential's structures are approximate.", "check_against_measurements": "None of these values has been checked against measurements.", "atoms_in_the_cell": {"Ga": 10, "Ge": 25, "Se": 35, "Te": 11}, "shows_crystalline_order": false, "formation_energy_ev_per_atom": -0.23, "r2scan_gap_ev": 1.063, "r2scan_gap_without_tail_states_ev": 1.505, "hse06_gap_ev": 1.431, "hse06_gap_without_tail_states_ev": 1.913, "relaxation": {"converged": true, "steps": 15, "energy_change_ev": -1.784, "largest_force_left_ev_per_angstrom": 0.048}, "structure_from_the_learned_potential": {"cubic_cell_side_angstrom": 13.234, "positions_angstrom": {"Ga": [[13.0, 3.714, 13.038], [6.951, 2.159, 4.221], [3.712, 2.17, 11.822], [5.947, 1.219, 0.411], [12.909, 5.908, 2.904], [3.974, 8.441, 10.596], [0.297, 1.099, 10.029], [12.554, 10.878, 12.149], [10.28, 3.293, 2.648], [2.042, 11.121, 8.849]], "Ge": [[9.337, 11.187, 10.979], [1.075, 1.443, 7.727], [8.82, 12.326, 3.302], [1.213, 7.049, 8.148], [10.042, 8.877, 10.313], [2.361, 8.465, 2.869], [5.04, 4.26, 5.193], [1.379, 8.623, 0.527], [7.301, 2.351, 10.47], [8.941, 8.91, 5.278], [1.201, 11.228, 5.763], [12.159, 12.359, 5.759], [5.598, 12.441, 10.191], [10.519, 6.152, 0.313], [6.825, 6.408, 12.458], [5.51, 8.25, 0.518], [7.291, 9.065, 9.064], [6.014, 9.111, 3.773], [3.799, 2.116, 2.416], [2.283, 5.682, 6.325], [9.07, 9.4, 1.613], [10.047, 12.891, 9.356], [0.436, 2.43, 2.78], [10.073, 2.977, 8.302], [10.7, 7.901, 7.847]], "Se": [[3.012, 3.414, 4.257], [11.184, 1.608, 10.284], [7.006, 10.868, 11.494], [5.926, 2.437, 6.397], [8.926, 4.709, 1.264], [0.991, 12.162, 10.778], [7.919, 11.056, 5.365], [1.213, 4.666, 1.488], [8.262, 7.671, 3.339], [8.006, 1.371, 12.507], [4.698, 3.388, 0.527], [11.788, 7.625, 1.668], [1.976, 0.817, 1.766], [11.791, 5.302, 11.784], [8.966, 7.84, 12.571], [4.299, 10.362, 9.121], [0.682, 10.877, 0.865], [0.817, 9.467, 7.601], [0.964, 7.318, 4.438], [11.247, 8.811, 5.616], [3.711, 9.515, 12.771], [2.563, 12.837, 7.103], [4.297, 13.092, 12.401], [5.049, 2.859, 9.958], [12.313, 8.791, 11.052], [6.041, 7.199, 10.178], [6.67, 4.441, 3.519], [11.457, 4.623, 4.235], [6.569, 10.224, 1.577], [9.263, 1.568, 4.24], [1.385, 2.802, 11.395], [4.63, 6.288, 6.314], [11.2, 11.508, 7.838], [10.463, 11.768, 12.969], [5.649, 0.562, 2.805]], "Te": [[12.422, 1.729, 5.989], [11.632, 1.801, 0.938], [8.044, 0.875, 8.278], [4.484, 6.954, 2.566], [8.594, 4.511, 9.983], [11.424, 11.706, 3.349], [2.584, 3.498, 7.969], [2.141, 6.648, 10.511], [3.107, 10.694, 3.96], [12.16, 5.737, 8.036], [8.184, 7.167, 7.135]]}}, "structure_relaxed_by_dft": {"cubic_cell_side_angstrom": 13.234, "positions_angstrom": {"Ga": [[13.044, 3.79, 13.134], [7.102, 2.238, 4.132], [3.637, 2.166, 11.829], [6.033, 1.205, 0.24], [12.817, 6.019, 2.959], [3.993, 8.54, 10.567], [0.241, 1.056, 10.162], [12.46, 10.692, 12.233], [10.368, 3.324, 2.603], [2.033, 11.223, 8.965]], "Ge": [[9.351, 11.193, 10.964], [0.932, 1.518, 7.873], [9.018, 12.316, 3.113], [1.35, 6.17, 8.108], [9.915, 8.877, 10.23], [2.294, 8.586, 2.788], [5.09, 4.172, 5.149], [1.341, 8.445, 0.426], [7.261, 2.493, 10.334], [9.03, 8.987, 5.337], [1.194, 11.256, 5.969], [12.155, 12.346, 5.823], [5.705, 12.48, 10.307], [10.448, 6.16, 0.285], [6.786, 6.451, 12.5], [5.455, 8.212, 0.587], [7.484, 8.892, 9.146], [6.084, 8.999, 3.97], [3.865, 2.031, 2.37], [2.027, 5.495, 5.753], [8.931, 9.448, 1.774], [9.995, 12.945, 9.332], [0.581, 2.491, 2.876], [10.25, 3.076, 8.407], [10.781, 7.959, 7.852]], "Se": [[3.065, 3.147, 4.284], [11.127, 1.553, 10.476], [7.074, 10.861, 11.585], [5.93, 2.257, 6.25], [8.915, 4.6, 1.164], [1.002, 12.144, 10.93], [7.984, 11.128, 5.151], [1.204, 4.8, 1.577], [8.292, 7.659, 3.463], [8.056, 1.376, 12.302], [4.725, 3.347, 0.481], [11.65, 7.656, 1.656], [2.025, 0.841, 1.657], [11.779, 5.275, 11.785], [8.846, 7.878, 12.736], [4.337, 10.539, 9.221], [0.616, 10.711, 0.879], [1.154, 9.496, 7.58], [0.878, 7.535, 4.4], [11.34, 8.842, 5.614], [3.689, 9.456, 12.794], [2.506, 12.978, 7.244], [4.278, 13.1, 12.387], [4.955, 2.906, 9.939], [12.161, 8.684, 11.005], [6.011, 7.192, 10.2], [6.705, 4.494, 3.484], [11.433, 4.636, 4.28], [6.457, 10.146, 1.709], [9.362, 1.555, 4.117], [1.351, 2.898, 11.38], [4.398, 6.153, 6.211], [11.12, 11.474, 7.846], [10.506, 11.858, 12.887], [5.855, 0.6, 2.631]], "Te": [[12.431, 1.674, 5.99], [11.827, 1.79, 1.042], [8.122, 1.054, 8.173], [4.447, 7.011, 2.692], [8.604, 4.633, 9.856], [11.587, 11.695, 3.4], [2.452, 3.603, 7.993], [1.964, 6.951, 10.53], [2.865, 10.895, 3.99], [12.01, 5.592, 7.944], [8.264, 7.147, 7.143]]}}, "run_times": ["a learned potential's quench at 0.5 K/ps in LAMMPS, 4 melts to a run, 4 runs (399 to 401 atoms): 6,704 to 8,251 s each on 4 vCPUs (AMD EPYC).", "a learned potential's quench of 6 small cells in LAMMPS (81 atoms): 378 s on 4 vCPUs (AMD EPYC).", "r²SCAN-D3 relaxation, 6 runs (78 to 81 atoms): 51 to 301 s each on 16 vCPUs (AMD EPYC, Intel Xeon).", "r²SCAN-D3 single point, 6 runs (78 to 81 atoms): 9 to 19 s each on 16 vCPUs (AMD EPYC, Intel Xeon).", "HSE06 single point, 6 runs (78 to 81 atoms): 35 to 91 s each on 16 vCPUs (AMD EPYC, Intel Xeon)."]}